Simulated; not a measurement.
{"film": "amorphous In–Zn oxide (In:Zn = 5:1)", "defect": "an added N₂ molecule", "series": "N₂ molecules in amorphous In–Zn oxide (In:Zn = 5:1), from site to site", "method": "Plane-wave PAW DFT in our DFT code, at the one k-point (¼, ¼, ¼) and at the film's own fixed lattice. r²SCAN found the structures, with the middle of a smooth cutoff at 330 eV in the searches and then at 540 eV. HSE06, DD-PBE0 and HISS are single points at those structures, at 510 eV. DD-PBE0 has 1/ε∞ = 0.244 of exact exchange, by the film's calculated ε∞, and HISS is a double range-separated hybrid. An even number of electrons was relaxed without spin, and then tested for a lower magnetic state in r²SCAN, but not in the hybrids. \"HSE06, relaxed\" is no single point, but has each structure converged again in HSE06. At each charge DFT relaxed starting structures about the site. Where a first round of those gave a form of the wanted sort, with an even number of electrons, a learned potential proposed more. The lowest form of that sort was taken, which needn't be the lowest in the cell. Where hops were searched, it then settled, step by step, into any lower minimum that it reaches with its charge kept, either over less than 0.2 eV or, if that minimum is no hop away, by a way no higher than its lowest hop. The film wasn't annealed about it. Only whole, neutral N₂ was searched. The first starts lay within about 3.5 Å of the chosen O, and were followed wherever they relaxed to. No dispersion correction was added, which would lower a molecule's energy in the film. Its turning and rattling are treated as harmonic vibrations, which is crude in a wide void. A formation energy counts from the free molecule at rest. The edges are from a 2×2×2 mesh through Γ. Electrons that spread over more than a quarter of the atoms are the band's, and give no value. Atoms' charges and spins, lengths and harmonic wavenumbers are r²SCAN's, the last with all but the defect's own atoms held. A free energy adds the ideal gases, those atoms' modes and an O₂'s spin states, less the chosen O's three modes for each O of the film that those atoms include or replace, and no other change in the film's vibrations or edges. To see whether the glass itself had relaxed, each of r²SCAN's forms was undone and relaxed, which can miss a gain. A form one hop away wasn't, and may include one. It's the end of a hop that was recorded, and others may end lower. In, Ga and Zn count as bonded to O, F or N within 2.65, 2.35 and 2.5 Å, and to Cl within 0.35 more. Two anions are bonded within 2.1 Å, or 2.3 with Cl. A metal's count of O leaves out an added O₂. Its bond to O is broken or made if it passes that length by 0.15 Å on both sides. Coordinates are in Å from the middle of the defect's anions, or from the O that has most of a lone hole, as are a form's distances to the chosen site and to other forms. The film's change leaves out any atom that is added or taken out, with its bonds.", "film's_making": "The film is modelled by 7 cubic, periodic and stoichiometric cells of 174 atoms, with no surface and no hydrogen of their own. A learned potential cooled each from a melt, at 30 K/ps from 1,900 to 700 K, at no pressure. Most compositions were cooled more slowly, but those like this one then tend to crystallise. 1 more of this film's cells was dropped for beginning to crystallise. r²SCAN relaxed the cells to zero pressure, though a cube keeps a shear stress of about 1 GPa, and aged them: it put a vacancy (neutral, and +2) or a proton at each O, or a hydride beside each metal atom, relaxed, undid that and relaxed again, and kept any form that was over 0.04 eV lower with no O–O or metal–metal bond. A wider search can still find lower ones. A sputtered or ALD film isn't made so, and its structure may differ.", "known_errors": "At 30 sites of ten such defects in three compositions, r²SCAN's search was repeated with up to twice the starts and other random shakes. Of their 55 forms, 51 kept their energy within 0.05 eV. The other four differed by 0.3 to 0.5 eV (20 to 35% of r²SCAN's mean gap), two each way, so a search can miss a lower form. In cells four times as large, relaxed again in r²SCAN at the lower cutoff and with no new search, 55 formation energies moved by 0.13 eV, and 39 levels by 0.12 (root mean squares; both about 9% of that gap). Those of charged added O, of two holes and of two trapped electrons moved by up to 0.5. At the same structures, 16 r²SCAN levels differed in VASP by 0.04 eV, and 47 formation energies by 0.08 (root mean squares; 3 and 6% of that gap).", "lab_check": "No energy or level of this defect in an amorphous film was compared with a measurement, so those and their trends with composition are unchecked.", "cell": {"atoms": "In60 Zn12 O102", "side_Å": 13.3, "film's_density_g/cm³": 6.63}, "site": "cell 1, site 146, an O that was chosen beside its cell's widest void", "cell's_gap_eV": {"r²SCAN": 0.87, "HSE06": 1.89, "DD-PBE0": 2.52, "HISS": 2.82, "HSE06, relaxed": 1.94}, "charges": [{"charge": "0", "starting_structures": "27", "it_is": "an N₂ molecule", "bonds": ["N–N at 1.099 Å"], "its_anions": [{"atom": "N", "its_metals_(and_how_many_O_each_has)": "In at 2.53 Å (4 O)", "Bader_charge_e": -0.15}, {"atom": "N", "its_metals_(and_how_many_O_each_has)": "none", "Bader_charge_e": 0.04}], "from_the_chosen_site_Å": 2.36, "film's_change": {"furthest_move": "Zn by 0.52 Å", "move_over_0.5_Å": "1 Zn", "bonds_made": "1 Zn–O"}, "atoms_within_3.5_Å_xyz": "N 0.11 0.13 -0.52; N -0.11 -0.13 0.52; O -1.17 1.85 1.35; In 2.50 -0.69 -0.69; O 2.27 -0.56 1.35; O -1.62 -1.40 -1.79; Zn -1.70 0.45 -2.39; O -2.35 -1.53 1.50; O 0.61 -2.88 1.22; In -1.96 0.29 2.62; O 1.67 -2.38 -1.57; O 2.86 1.20 -1.49; O -0.62 2.04 -2.77", "its_own_atoms'_wavenumbers_cm⁻¹": [2328, 286, 256, 234, 177, 105], "formation_energy_eV": {"r²SCAN": 0.9, "HSE06": 1.24, "DD-PBE0": 1.23, "HISS": 1.09, "HSE06, relaxed": 1.24}, "to_add_for_a_free_energy_eV": {"against": "1 bar of N₂", "100 °C": 0.61}}], "note_on_the_runs": "A run of rough relaxations has up to four, with the time of all and the steps of the longest.", "run_times": ["rough r²SCAN relaxations of a search, in our DFT code, 8 runs (174 to 176 atoms): 70 to 1,003 s each on 4 vCPUs (AMD EPYC).", "relaxations with a learned potential, and not DFT (176 atoms): 10 s on one shared H100.", "r²SCAN relaxation and single point, in our DFT code, 2 runs (174 to 176 atoms): 257 to 454 s each on 8 vCPUs (AMD EPYC, Intel Xeon).", "single points in HSE06, DD-PBE0, HISS, with the search for lower states, in our DFT code (176 atoms): 49 s on one H100.", "HSE06 relaxation and single point, in our DFT code (176 atoms): 36 s on one H100.", "r²SCAN force constants by finite differences, in our DFT code, 2 runs (174 to 176 atoms): 435 to 450 s each on 8 vCPUs (AMD EPYC, Intel Xeon).", "the molecule N₂ in each method, with its modes, in our DFT code (2 atoms): 167 s on 8 vCPUs (AMD EPYC).", "rough r²SCAN relaxations of a search, in our DFT code (174 atoms): 17 s on one H200.", "r²SCAN relaxation and single point, in our DFT code (174 atoms): 19 s on one H200.", "single points in HSE06, DD-PBE0, HISS, with the search for lower states, in our DFT code (174 atoms): 64 s on one H200.", "HSE06 relaxation and single point, in our DFT code (174 atoms): 21 s on one H200.", "single points in r²SCAN, HSE06, DD-PBE0, HISS, with the search for lower states, in our DFT code (174 atoms): 143 s on one H200.", "single points in HSE06, with the search for lower states, in our DFT code (174 atoms): 45 s on one H200."]}